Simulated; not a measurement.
{"material": "F-43m GaN(110) on Pm-3m LaAlO₃(110)", "family": "junctions of semiconductors and insulators", "design": {"substrate": "LaAlO3 Pm-3m", "film": "GaN F-43m", "fit": 1}, "method": "One abrupt interface between two stoichiometric slabs in vacuum, at 0 K, with the film strained to the substrate. Indices are on the axes of each space group's standard setting. Each crystal was relaxed beforehand in r²SCAN+rVV10 in VASP. The learned potential PET-MAD ranked its faces and endings, and with D3 chose the arrangement, and but for magnetic metals and some other magnets set the film's thinning and inner displacements and each slab's far face, which DFT holds as they are. r²SCAN+rVV10 in our DFT code (PAW, 480 eV, dipole correction) relaxed up to 6 Å on each side of the interface, and the same atoms of each slab alone, for up to three pairs of endings. The values are those of the pair with the highest work of separation less the cost of its two cuts, which is the potential's less what the bare slabs gain in DFT. Band edges are those of the unstrained bulk crystals in HSE06, plus any spin–orbit shift from r²SCAN in VASP, lined up by the atoms' potentials in each slab's middle, and followed to the interface along any field there.", "check_against_measurements": {"summary": "The valence offsets were compared with published measurements on 103 pairs, whatever face was measured, and the conduction offsets on 40, many of them derived from measured gaps. They were 0.91 and 0.93 eV off (root mean square). Half of the valence offsets were within 0.38 eV, but 19 missed by over 1 eV, and the worst by 3.9 eV. Sorted afterwards, those with a face that is said to be made neutral by a partly filled plane, or with a warning of a field, did no better than predicting no change, and those with a gap of over 6 eV were about 1.2 eV off. The work and the dipole are unchecked. About a fifth of the library was added after this comparison: most of its magnets, ordered alloys and semimetals, every crystal of over 24 atoms, and those with Pr, Nd or a noble gas.", "properties": {"valence offset": {"bar": "missed, with a mean error in a change of 0.92 eV, against a bar of 0.35 and 1.76 for predicting no change", "least_change_taken_as_resolved": "0.95 eV"}, "conduction offset": {"bar": "missed, with a mean error in a change of 0.70 eV, against a bar of 0.35 and 1.42 for predicting no change", "least_change_taken_as_resolved": "0.95 eV"}}}, "known_limit": "Our DFT code often warns that a k-mesh, which is shifted off Γ, lacks the crystal's symmetry. For 107 bulk crystals with that warning, the HSE06 gaps were within 0.1 eV of VASP's. Its effect on the slabs is untested.", "warnings": ["Nothing tests how far the two crystals would react in time, or whether this interface could be grown. Other faces, endings or oxygen contents can give very different values."], "caution": "Some of these results are doubtful; see the notes after them.", "substrate": {"formula": "LaAlO3", "space_group": "Pm-3m", "lattice_lengths_A": [3.775, 3.775, 3.775], "face": "(110)", "cells_in_the_ending": 1, "outer_planes_before_relaxing": "O, LaAlO at 1.3 Å, O₂ at 2.7 Å (the cut goes through a plane of O₂, and leaves it partly filled, with O)", "on_the_relaxed_bare_face": "each element's outermost atom lies at a depth of 0.0 Å for O, 0.9 Å for La and 1.1 Å for Al", "hse06_gap_eV": 4.87, "r2scan_rvv10_gap_without_spin_orbit_coupling_eV": 4.0, "spin_orbit_coupling_included": true, "bare_ionisation_energy_eV": 7.53, "bare_electron_affinity_eV": 2.66}, "film": {"formula": "GaN", "space_group": "F-43m", "lattice_lengths_A": [4.497, 4.497, 4.497], "face": "(110)", "cells_in_the_ending": 1, "outer_planes_before_relaxing": "GaN, GaN at 1.6 Å", "on_the_relaxed_bare_face": "each element's outermost atom lies at a depth of 0.0 Å for N and 0.2 Å for Ga", "note": "The lattice lengths are the unstrained crystal's, and the bare levels the strained film's.", "hse06_gap_eV": 3.0, "r2scan_rvv10_gap_without_spin_orbit_coupling_eV": 2.14, "spin_orbit_coupling_included": true, "bare_ionisation_energy_eV": 6.63, "bare_electron_affinity_eV": 3.62}, "fit": "3 cells of GaN(110) on 2 of LaAlO₃(110), with [1-1-2] along [1-10], in 40.3 Å² and 142 atoms; the film is strained by −3.1% and −3.1% in the plane and +1.9% along its normal", "values": {"valence_offset_eV": 1.68, "conduction_offset_eV": -0.18, "work_of_separation_J_per_m2": 2.28, "shortest_distance_across_A": 1.86, "interface_dipole_eV": 0.78, "alignment": "straddling (type I), with the lower conduction edge in GaN and the higher valence edge in GaN"}, "standard_errors": {}, "definitions": {"valence_offset_eV": "The film's valence edge less the substrate's.", "conduction_offset_eV": "The film's conduction edge less the substrate's.", "work_of_separation_J_per_m2": "The energy to part the interface into two relaxed slabs, with the film still strained.", "shortest_distance_across_A": "The shortest distance between an atom of the substrate and one of the film.", "interface_dipole_eV": "How far joining raises the film's levels against the substrate's, from where a common vacuum level puts them."}, "search": ["the learned potential PET-MAD, with D3's dispersion, relaxed 32 placings, and has a work of separation of 2.36 J/m² for this one", "LaAlO₃ ends, before relaxing and in one cell of its face, in O, LaAlO at 1.3 Å, O₂ at 2.7 Å (the cut goes through a plane of O₂, and leaves it partly filled, with O)", "GaN ends, before relaxing and in one cell of its face, in GaN, GaN at 1.6 Å"], "other_endings": [], "bonding": "shortest distance across 1.86 Å (Ga–O, the film's atom first); contacts within 1.17 times their covalent radii and 0.7 Å of both atoms' shortest: Ga–O 7.4 per nm² at 1.86–2.06 Å, N–La 5.0 per nm² at 2.40–3.13 Å", "structure": {"cell_A": [[0.0, 5.338, 0.0], [-7.55, 0.0, 0.0], [0.0, 0.0, 50.4]], "symbols": "O La Al O O O La Al O O O La Al O O O La Al O O O La Al O O O La Al O O O La Al O O O La Al O O O La Al O O O La Al O O O La Al O O O La Al O O O La Al O O O La Al O O Ga N Ga N Ga N Ga N Ga N Ga N Ga N Ga N Ga N Ga N Ga N Ga N Ga N Ga N Ga N Ga N Ga N Ga N Ga N Ga N Ga N Ga N Ga N Ga N Ga N Ga N Ga N Ga N Ga N Ga N Ga N Ga N Ga N Ga N Ga N Ga N", "substrate_atoms": 70, "positions_from_the_learned_potential_A": [[-1.89, 4.32, 6.59], [-3.77, 5.28, 7.56], [-1.89, 2.82, 7.67], [-3.77, 2.53, 7.49], [-1.89, 1.28, 8.8], [-1.89, 3.9, 9.12], [-3.78, 2.65, 10.3], [-1.89, 0.0, 10.28], [-3.77, 0.02, 10.28], [-1.89, 4.06, 11.69], [-1.89, 1.38, 11.57], [-3.77, 0.0, 12.95], [-1.89, 2.67, 12.95], [-3.77, 2.67, 12.95], [-1.89, 1.33, 14.29], [-1.89, 4.0, 14.29], [-3.77, 2.67, 15.62], [-1.89, 0.0, 15.62], [-3.77, 0.0, 15.62], [-1.89, 4.0, 16.96], [-1.89, 1.33, 16.96], [-3.77, 0.0, 18.29], [-1.89, 2.67, 18.29], [-3.77, 2.67, 18.29], [-1.84, 1.26, 19.55], [-1.85, 3.94, 19.71], [-3.8, 2.68, 20.92], [-1.93, 0.03, 20.96], [-3.78, 5.34, 20.83], [-2.01, 4.11, 22.49], [-2.07, 1.48, 22.14], [-3.73, 0.05, 23.72], [-1.83, 2.59, 23.61], [-3.71, 2.74, 24.17], [-1.67, 1.07, 24.64], [-5.66, 4.32, 6.59], [-7.55, 5.28, 7.56], [-5.66, 2.82, 7.67], [-7.55, 2.53, 7.49], [-5.66, 1.28, 8.8], [-5.66, 3.9, 9.12], [-0.0, 2.65, 10.3], [-5.66, 0.0, 10.28], [-7.55, 0.02, 10.28], [-5.66, 4.06, 11.69], [-5.66, 1.38, 11.57], [0.0, 0.0, 12.95], [-5.66, 2.67, 12.95], [0.0, 2.67, 12.95], [-5.66, 1.33, 14.29], [-5.66, 4.0, 14.29], [0.0, 2.67, 15.62], [-5.66, 0.0, 15.62], [0.0, 0.0, 15.62], [-5.66, 4.0, 16.96], [-5.66, 1.33, 16.96], [0.0, 0.0, 18.29], [-5.66, 2.67, 18.29], [0.0, 2.67, 18.29], [-5.69, 1.4, 19.72], [-5.71, 4.07, 19.57], [-7.53, 2.67, 20.93], [-5.62, 5.3, 20.99], [-7.54, 0.01, 21.06], [-5.51, 3.84, 22.17], [-5.51, 1.23, 22.56], [-0.02, 5.27, 23.54], [-5.74, 2.71, 23.77], [-0.0, 2.67, 23.34], [-5.86, 4.27, 24.63], [-5.63, 2.69, 43.56], [-6.34, 4.35, 43.81], [-5.74, 5.2, 42.17], [-6.36, 1.66, 42.13], [-5.74, 2.53, 40.5], [-3.84, 2.56, 40.52], [-5.75, 5.19, 38.9], [-6.36, 1.66, 38.9], [-5.75, 2.52, 37.28], [-3.84, 2.55, 37.28], [-0.72, 1.63, 35.66], [-6.36, 1.66, 35.66], [-5.75, 2.52, 34.04], [-6.36, 4.33, 34.04], [-5.75, 5.19, 32.42], [-6.36, 1.66, 32.42], [-5.75, 2.52, 30.8], [-3.84, 2.55, 30.81], [-5.75, 5.18, 29.23], [-6.34, 1.66, 29.16], [-5.76, 2.5, 27.5], [-3.86, 2.51, 27.59], [-5.67, 5.24, 26.2], [-6.31, 1.64, 25.76], [-0.59, 4.47, 43.56], [-1.31, 0.79, 43.81], [-0.71, 1.64, 42.17], [-1.33, 3.44, 42.13], [-0.71, 4.31, 40.5], [-6.35, 4.34, 40.52], [-0.72, 1.63, 38.9], [-1.33, 3.44, 38.9], [-0.72, 4.3, 37.28], [-6.36, 4.33, 37.28], [-3.23, 3.41, 35.66], [-1.33, 3.44, 35.66], [-0.72, 4.3, 34.04], [-1.33, 0.77, 34.04], [-0.72, 1.63, 32.42], [-1.33, 3.44, 32.42], [-0.73, 4.3, 30.79], [-6.37, 4.32, 30.82], [-0.69, 1.66, 29.22], [-1.34, 3.46, 29.16], [-0.75, 4.33, 27.49], [-6.4, 4.29, 27.64], [-0.67, 1.77, 26.07], [-1.33, 3.53, 25.8], [-3.11, 0.91, 43.56], [-3.82, 2.57, 43.81], [-3.23, 3.42, 42.17], [-3.84, 5.22, 42.13], [-3.23, 0.75, 40.5], [-1.32, 0.78, 40.52], [-3.23, 3.41, 38.9], [-3.84, 5.22, 38.9], [-3.23, 0.74, 37.28], [-1.33, 0.77, 37.28], [-5.75, 5.19, 35.66], [-3.84, 5.22, 35.66], [-3.23, 0.74, 34.04], [-3.84, 2.55, 34.04], [-3.23, 3.41, 32.42], [-3.84, 5.22, 32.42], [-3.23, 0.74, 30.82], [-1.32, 0.78, 30.81], [-3.24, 3.41, 29.2], [-3.84, 5.21, 29.22], [-3.18, 0.73, 27.62], [-1.28, 0.82, 27.61], [-3.21, 3.41, 26.05], [-3.82, 5.19, 26.1]], "relaxed_positions_A": [[-1.89, 4.32, 6.59], [-3.77, 5.28, 7.56], [-1.89, 2.82, 7.67], [-3.77, 2.53, 7.49], [-1.89, 1.28, 8.8], [-1.89, 3.9, 9.12], [-3.78, 2.65, 10.3], [-1.89, 0.0, 10.28], [-3.77, 0.02, 10.28], [-1.89, 4.06, 11.69], [-1.89, 1.38, 11.57], [-3.77, 0.0, 12.95], [-1.89, 2.67, 12.95], [-3.77, 2.67, 12.95], [-1.89, 1.33, 14.29], [-1.89, 4.0, 14.29], [-3.77, 2.67, 15.62], [-1.89, 0.0, 15.62], [-3.77, 0.0, 15.62], [-1.89, 4.0, 16.96], [-1.89, 1.33, 16.96], [-3.77, 0.0, 18.29], [-1.89, 2.67, 18.29], [-3.77, 2.67, 18.29], [-1.84, 1.26, 19.55], [-1.85, 3.94, 19.71], [-3.8, 2.69, 20.94], [-1.93, 0.03, 20.97], [-3.78, 5.33, 20.83], [-2.02, 4.11, 22.49], [-2.07, 1.48, 22.15], [-3.74, 0.05, 23.73], [-1.83, 2.59, 23.62], [-3.71, 2.74, 24.17], [-1.68, 1.08, 24.65], [-5.66, 4.32, 6.59], [-7.55, 5.28, 7.56], [-5.66, 2.82, 7.67], [-7.55, 2.53, 7.49], [-5.66, 1.28, 8.8], [-5.66, 3.9, 9.12], [-0.0, 2.65, 10.3], [-5.66, 0.0, 10.28], [-7.55, 0.02, 10.28], [-5.66, 4.06, 11.69], [-5.66, 1.38, 11.57], [0.0, 0.0, 12.95], [-5.66, 2.67, 12.95], [0.0, 2.67, 12.95], [-5.66, 1.33, 14.29], [-5.66, 4.0, 14.29], [0.0, 2.67, 15.62], [-5.66, 0.0, 15.62], [0.0, 0.0, 15.62], [-5.66, 4.0, 16.96], [-5.66, 1.33, 16.96], [0.0, 0.0, 18.29], [-5.66, 2.67, 18.29], [0.0, 2.67, 18.29], [-5.69, 1.4, 19.72], [-5.71, 4.07, 19.56], [-7.53, 2.67, 20.93], [-5.62, 5.31, 21.0], [-7.55, 0.01, 21.07], [-5.51, 3.85, 22.18], [-5.5, 1.24, 22.56], [-0.02, 5.27, 23.56], [-5.74, 2.7, 23.79], [-0.01, 2.66, 23.35], [-5.86, 4.26, 24.65], [-5.63, 2.69, 43.59], [-6.34, 4.35, 43.83], [-5.74, 5.2, 42.2], [-6.36, 1.66, 42.15], [-5.74, 2.53, 40.52], [-3.83, 2.56, 40.55], [-5.75, 5.19, 38.93], [-6.36, 1.66, 38.93], [-5.75, 2.52, 37.31], [-3.84, 2.55, 37.31], [-0.72, 1.63, 35.69], [-6.36, 1.66, 35.69], [-5.75, 2.52, 34.07], [-6.36, 4.33, 34.07], [-5.75, 5.19, 32.45], [-6.36, 1.66, 32.45], [-5.75, 2.51, 30.82], [-3.84, 2.55, 30.83], [-5.75, 5.17, 29.25], [-6.34, 1.65, 29.18], [-5.76, 2.49, 27.5], [-3.86, 2.51, 27.6], [-5.67, 5.23, 26.22], [-6.32, 1.63, 25.75], [-0.59, 4.46, 43.59], [-1.31, 0.79, 43.83], [-0.71, 1.64, 42.2], [-1.32, 3.44, 42.15], [-0.71, 4.31, 40.52], [-6.35, 4.34, 40.55], [-0.72, 1.63, 38.93], [-1.32, 3.44, 38.93], [-0.72, 4.3, 37.31], [-6.36, 4.33, 37.31], [-3.23, 3.41, 35.69], [-1.32, 3.44, 35.69], [-0.72, 4.3, 34.07], [-1.32, 0.77, 34.07], [-0.72, 1.63, 32.45], [-1.32, 3.44, 32.45], [-0.73, 4.3, 30.81], [-6.37, 4.32, 30.84], [-0.69, 1.66, 29.24], [-1.34, 3.46, 29.17], [-0.75, 4.33, 27.51], [-6.4, 4.28, 27.66], [-0.67, 1.78, 26.08], [-1.33, 3.54, 25.81], [-3.11, 0.91, 43.59], [-3.82, 2.57, 43.83], [-3.22, 3.42, 42.2], [-3.84, 5.22, 42.15], [-3.23, 0.75, 40.52], [-1.32, 0.78, 40.55], [-3.23, 3.41, 38.93], [-3.84, 5.22, 38.93], [-3.23, 0.74, 37.31], [-1.32, 0.77, 37.31], [-5.75, 5.19, 35.69], [-3.84, 5.22, 35.69], [-3.23, 0.74, 34.07], [-3.84, 2.55, 34.07], [-3.23, 3.41, 32.45], [-3.84, 5.22, 32.45], [-3.23, 0.74, 30.84], [-1.32, 0.78, 30.83], [-3.24, 3.4, 29.21], [-3.84, 5.21, 29.24], [-3.18, 0.73, 27.63], [-1.27, 0.82, 27.62], [-3.21, 3.41, 26.06], [-3.81, 5.19, 26.12]], "largest_force_eV_per_A": 0.065}, "notes_on_the_results": {"warnings": ["LaAlO₃'s bare levels, and so the dipole, are those of its partly filled plane, and may be far from a real surface's. So may the line-up, where the crystals hardly bond.", "The joined cell has rearranged, moving an atom of O in LaAlO₃ by 2.4 Å, and another search could end elsewhere.", "Alone, the slab of LaAlO₃ has rearranged, moving an atom of O by 2.4 Å, much as in the joined cell. Its bare levels are that slab's, and the work is measured against it."]}, "run_times": ["structure search with the learned potential PET-MAD and D3 (142 atoms): 341 s on 16 vCPUs (AMD EPYC).", "r²SCAN+rVV10 potentials and edges of a bulk crystal in our DFT code, 2 runs (2 to 5 atoms): 4 to 6 s each on 16 vCPUs (AMD EPYC).", "HSE06 band edges of a bulk crystal in our DFT code, 2 runs (2 to 5 atoms): 4 to 5 s each on 16 vCPUs (AMD EPYC).", "r²SCAN+rVV10 relaxation of a slab in our DFT code, 3 runs (70 to 142 atoms): 32 to 129 s each on 16 vCPUs (AMD EPYC).", "r²SCAN+rVV10 single point of a slab in our DFT code, 3 runs (70 to 142 atoms): 70 to 309 s each on 16 vCPUs (Intel Xeon)."]}